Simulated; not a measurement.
{"property": "how strain changes a point defect's energies", "host": "polar Hf0.5Zr0.5O2 with its cations ordered", "formula": "HfZrO4", "defect": "Mg on a site of Hf paired with an interstitial H", "symbol": "Mg_Hf–H_i", "method": "Plane-wave PAW DFT, in a supercell of 144 sites with one k-point away from Γ, Gaussian smearing of 0.01 eV and no symmetry, at 0 K and without vibrations, dispersion or spin–orbit coupling. Each charge starts from its own lowest site, structure and spin, which a search of many sites, rebonded shapes and random moves had found in r²SCAN and HSE06, without strain and with an older build. HSE06 relaxed the atoms to 0.005 eV/Å without strain, and to 0.01 at each strain of the series. DD-r²SCAN and r²SCAN each moved the atoms again, without strain. Each method has its own lattice and elastic constants, and its cutoff's middle is 510 eV in HSE06, 570 eV in DD-r²SCAN and 570 eV in r²SCAN. DD-r²SCAN is a dielectric-dependent global hybrid on r²SCAN, whose 20.5% of exact exchange is the inverse of r²SCAN's optical permittivity. Each relaxed cell was searched for lower electronic states. A strained one starts from the unstrained structure and magnetic order, so another form may come lower under strain. Dipoles come from the stress less the perfect supercell's, averaged over the defect's own symmetry. Charged formation energies have Kumagai and Oba's correction, with r²SCAN's static permittivity and its slope in the strain. Their dipoles take the band edge's own slope, in place of the program's estimated offset.", "known_error": "Against measurements, and as a share of their mean size, HSE06 missed the volumes of 12 dopants in Si, Ge, GaAs and diamond by 20% on average, the pressure shifts of 16 levels in Si, Ge, GaAs and InP by 19%, and the traceless dipoles of 6 defects in Si and diamond by 26%, with every clear sign right. Most of those levels' shifts are largely the band's own. No other host was checked, and so no oxide or nitride.", "definitions": "Strain and stress are positive in tension. The conventional cell's a lies along x and its b in the plane of x and y, and tensors are listed as xx, yy, zz, yz, xz and xy. The elastic dipole is minus the formation energy's slope in the strain, with the atoms' chemical potentials fixed. The relaxation volume is that energy's slope in the pressure, where 1 Å³ is 6.24 meV/GPa. It's the crystal's change of volume at a fixed number of sites. An atom's listed neighbours are only its nearest, and may leave out bonds that are over about a tenth longer. A charged defect's values depend on where its electrons go, and have the Fermi level tied to the valence band's top unless they name the conduction band. Where a strain splits either edge, dipoles and slopes take its mean, while the series takes the highest valence state and the lowest conduction one. Under biaxial strain the crystal is a film on the named plane with a free face, and under uniaxial stress a bar along the named direction with free sides, both by linear elasticity. The values hold only for the printed form and its copies under the host's symmetry. Any form on an unlike site or along an unlike bond wasn't strained, though it can lie close in energy and have slopes of the other sign.", "notes": ["At the charge -3: In the search this pair lay above its separated parts at every Fermi level, so it isn't bound, and would last only while they can't move.", "By the search it can also take the charge +1 and +2, at which it wasn't strained."], "host_crystal": {"space_group": "Pc", "a_b_c_Å": {"HSE06": [5.256, 5.046, 5.072], "DD-r²SCAN": [5.242, 5.034, 5.059], "r²SCAN": [5.265, 5.051, 5.078]}, "β_in_HSE06_degrees": 90.2, "volume_per_atom_Å3": {"HSE06": 11.21, "DD-r²SCAN": 11.13, "r²SCAN": 11.25}, "bulk_modulus_GPa": {"HSE06": 215, "DD-r²SCAN": 227, "r²SCAN": 214}, "elastic_constants_in_HSE06_GPa": {"C11": 370, "C12": 141, "C13": 105, "C22": 415, "C23": 132, "C25": 3, "C33": 406, "C35": 3, "C44": 95, "C46": -2, "C55": 88, "C66": 130}, "band_gap_eV": {"HSE06": 5.63, "DD-r²SCAN": 6.36, "r²SCAN": 4.47}, "gap_under_pressure_meV_per_GPa": {"HSE06": 10.9, "DD-r²SCAN": 13.5, "r²SCAN": 13.0}, "dipole_to_add_per_unit_charge_for_the_conduction_band_in_HSE06_eV": [-0.3, 3.6, 4.3, 0.0, 0.6, 0.0]}, "states": [{"charge": -1, "net_spin_μB": 0, "structure_in_HSE06": {"point_group_within_0.1_Å": "1", "in_words": "One Mg has 6 O at 2.06 to 2.22 Å, 1 H at 2.20 Å and 1 O at 2.43 Å, and lies 0.18 Å from a site of Hf, which in the perfect crystal has 7 neighbours at a mean 2.15 Å. One H lies between the sites, with 1 O at 0.96 Å.", "nearest_atoms_Å": ["Mg 0.04 1.08 0.19", "H -0.04 -1.08 -0.21", "O -0.84 -0.70 -0.58", "O -1.44 1.96 1.33", "O 1.72 -0.10 -0.66", "O 1.23 2.36 1.38", "O 1.08 2.37 -1.20", "O 0.50 -0.06 1.98", "O -1.68 2.02 -1.26"]}, "Bader_charges_and_volumes_in_HSE06": "Mg +1.77 e and 4.8 Å³; H +0.57 e and 1.7 Å³; the perfect host's Hf +2.78 e and 9.7 Å³; the perfect host's O -1.38 e and 11.9 Å³; the perfect host's Zr +2.74 e and 9.8 Å³", "elastic_dipole_eV": {"HSE06": [0.3, 3.2, 4.8, 1.0, 0.7, 0.4], "DD-r²SCAN": [0.1, 3.1, 4.7, 1.1, 0.6, 0.4], "r²SCAN": [0.1, 2.9, 4.7, 1.1, 0.6, 0.5]}, "relaxation_volume_Å3": {"HSE06": 2.0, "DD-r²SCAN": 1.8, "r²SCAN": 1.9}, "relaxation_volume_with_the_Fermi_level_at_the_conduction_band_Å3": {"HSE06": 0.2, "DD-r²SCAN": -0.3, "r²SCAN": -0.2}, "slopes_of_the_formation_energy": {"meV_per_%_of_biaxial_strain": {"(0 0 1)": {"HSE06": -7, "DD-r²SCAN": -4, "r²SCAN": -2}}, "meV_per_%_of_strain_under_uniaxial_stress": {"[1 0 0]": {"HSE06": 14, "DD-r²SCAN": 16, "r²SCAN": 16}}}}, {"charge": -3, "net_spin_μB": 0, "structure_in_HSE06": {"point_group_within_0.1_Å": "1", "in_words": "One Mg has 6 O at 2.12 to 2.28 Å, and lies on a site of Hf, which in the perfect crystal has 7 neighbours at a mean 2.15 Å. One H lies between the sites, with 1 Zr at 1.97 Å, 1 Hf at 1.98 Å and 4 O at 2.15 to 2.31 Å. One O has 1 Zr at 2.06 Å, 1 H at 2.15 Å, 1 Mg at 2.16 Å, 1 Hf at 2.19 Å, 1 Zr at 2.38 Å and 1 O at 2.48 Å, and lies 0.62 Å from a site of O, which in the perfect crystal has 3 neighbours at a mean 2.11 Å.", "nearest_atoms_Å": ["Mg 0.59 1.24 0.26", "O -0.63 -0.03 -0.99", "H 0.04 -1.21 0.69", "Zr 0.21 -1.39 2.64", "Hf -1.89 -1.32 0.25", "Zr 0.20 -1.30 -2.38", "O 2.24 0.24 -0.60", "O -0.88 2.29 1.40", "O -0.94 -2.97 1.50", "O 1.09 0.34 2.16", "O 1.81 2.70 1.47", "O 1.65 2.72 -1.12", "O 1.84 -2.43 1.44", "O -1.61 -0.42 2.10", "Zr -2.29 1.18 -2.21", "O -3.03 0.27 -0.44"]}, "Bader_charges_and_volumes_in_HSE06": "Mg +1.77 e and 5.0 Å³; H -0.53 e and 5.7 Å³; O -1.40 e and 12.4 Å³", "elastic_dipole_eV": {"HSE06": [-0.3, 12.9, 14.0, 1.4, -2.1, 0.3], "DD-r²SCAN": [-0.3, 13.4, 14.7, 1.4, -2.5, 0.2], "r²SCAN": [-0.3, 12.7, 14.3, 1.4, -2.3, 0.1]}, "relaxation_volume_Å3": {"HSE06": 6.2, "DD-r²SCAN": 6.4, "r²SCAN": 6.4}, "relaxation_volume_with_the_Fermi_level_at_the_conduction_band_Å3": {"HSE06": 1.0, "DD-r²SCAN": -0.1, "r²SCAN": 0.1}, "slopes_of_the_formation_energy": {"meV_per_%_of_biaxial_strain": {"(0 0 1)": {"HSE06": -44, "DD-r²SCAN": -43, "r²SCAN": -37}}, "meV_per_%_of_strain_under_uniaxial_stress": {"[1 0 0]": {"HSE06": 64, "DD-r²SCAN": 70, "r²SCAN": 67}}}}], "levels": [{"transition": "(-1/-3)", "above_the_valence_band_eV": {"HSE06": 4.44, "DD-r²SCAN": 4.83, "r²SCAN": 3.61}, "growth_of_its_distance_from_the_valence_band_meV_per_GPa": {"HSE06": 13, "DD-r²SCAN": 14, "r²SCAN": 14}, "growth_of_its_distance_from_the_conduction_band_meV_per_GPa": {"HSE06": -2, "DD-r²SCAN": -1, "r²SCAN": -1}}], "agreement_of_the_methods": "Each of the defect's volumes and slopes has 3 methods. Of the 7 that aren't close to zero, they differ on the sign of 1 (the volume of the charge -3 at the conduction band), and their range is a median 9% of the largest size. They agree on the order of the charges' volumes.", "series_in_HSE06": {"hydrostatic_pressure": {"volume_change_%": [-1.5, 0.0, 1.5], "pressure_GPa": [3.38, 0.0, -3.06], "band_gap_eV": [5.668, 5.627, 5.598], "charge_-1": {"change_in_formation_energy_meV": [36, 0, -43], "mean_distance_from_Mg_to_its_6_nearest_O_Å": [2.138, 2.146, 2.154], "mean_distance_from_H_to_its_1_nearest_O_Å": [0.965, 0.965, 0.965]}, "charge_-3": {"change_in_formation_energy_meV": [129, 0, -122], "mean_distance_from_Mg_to_its_6_nearest_O_Å": [2.174, 2.183, 2.192], "mean_distance_from_H_to_its_1_nearest_Zr_Å": [1.961, 1.97, 1.979]}, "(-1/-3)_above_the_valence_band_eV": [4.491, 4.444, 4.405]}, "biaxial_strain_on_(0 0 1)": {"strain_%": [-2.0, -1.0, 0.0, 1.0, 2.0], "stress_GPa": [-10.21, -4.89, 0.0, 4.36, 8.01], "volume_change_per_unit_strain": 1.42, "band_gap_eV": [5.648, 5.638, 5.627, 5.625, 5.643], "rise_of_the_valence_top_beyond_its_mean_slope_meV": [0, -1, 0, -4, -19], "charge_-1": {"change_in_formation_energy_meV": [-29, -2, 0, -15, -41], "mean_distance_from_Mg_to_its_6_nearest_O_Å": [2.132, 2.139, 2.146, 2.153, 2.158], "mean_distance_from_H_to_its_1_nearest_O_Å": [0.964, 0.965, 0.965, 0.965, 0.965]}, "charge_-3": {"change_in_formation_energy_meV": [19, 33, 0, -53, -108], "mean_distance_from_Mg_to_its_6_nearest_O_Å": [2.179, 2.18, 2.183, 2.187, 2.191], "mean_distance_from_H_to_its_1_nearest_Zr_Å": [1.992, 1.981, 1.97, 1.961, 1.955]}, "(-1/-3)_above_the_valence_band_eV": [4.468, 4.462, 4.444, 4.426, 4.411]}, "uniaxial_stress_along_[1 0 0]": {"strain_%": [-1.0, 0.0, 1.0], "stress_GPa": [-3.24, 0.0, 2.98], "volume_change_per_unit_strain": 0.55, "band_gap_eV": [5.607, 5.627, 5.648], "charge_-1": {"change_in_formation_energy_meV": [-18, 0, 10], "mean_distance_from_Mg_to_its_6_nearest_O_Å": [2.147, 2.146, 2.145], "mean_distance_from_H_to_its_1_nearest_O_Å": [0.965, 0.965, 0.965]}, "charge_-3": {"change_in_formation_energy_meV": [-71, 0, 56], "mean_distance_from_Mg_to_its_6_nearest_O_Å": [2.184, 2.183, 2.183], "mean_distance_from_H_to_its_1_nearest_Zr_Å": [1.971, 1.97, 1.969]}, "(-1/-3)_above_the_valence_band_eV": [4.418, 4.444, 4.467]}}, "run_times": ["HSE06 relaxation and search for lower states of the perfect supercell, in the DFT code (144 atoms): 38 s on one H100.", "HSE06 relaxation and search for lower states, in the DFT code, 2 runs (145 atoms): 37 to 38 s each on one H200.", "HSE06 relaxations and searches for lower states under strain of the perfect supercell, in the DFT code, 2 runs (144 atoms): 71 to 140 s each on one H200.", "HSE06 relaxations and searches for lower states under strain of the perfect supercell, in the DFT code (144 atoms): 72 s on one H100.", "HSE06 relaxations and searches for lower states under strain, in the DFT code (145 atoms): 238 s on one H200.", "HSE06 relaxations and searches for lower states under strain, in the DFT code (145 atoms): 16,030 s on 16 vCPUs (Intel Xeon).", "DD-r²SCAN relaxation and search for lower states of the perfect supercell, in the DFT code (144 atoms): 51 s on one H100.", "DD-r²SCAN relaxation and search for lower states, in the DFT code, 2 runs (145 atoms): 1,458 to 4,352 s each on 16 vCPUs (AMD EPYC, Intel Xeon).", "r²SCAN relaxation and search for lower states of the perfect supercell, in the DFT code (144 atoms): 185 s on 8 vCPUs (AMD EPYC).", "r²SCAN relaxation and search for lower states, in the DFT code, 2 runs (145 atoms): 339 to 434 s each on 8 vCPUs (Intel Xeon)."]}